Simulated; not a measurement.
{"formula": "BaIrAl9", "space_group": "P6_3/mmc", "property": "plasma frequency and Fermi velocity", "method": {"name": "r²SCAN", "program": "The DFT code and BoltzTraP2 26.3.1", "known_error": "In our tests on 28 metals, its plasma frequencies missed the measured ones by 13% in the median and were mostly too high, most of all in the magnets Fe and FeSn, at 1.7 and 2.6 times the measured."}, "notes": ["BoltzTraP2 interpolated the bands from 1824 irreducible k-points. The sums over the Fermi surface are at 300 K, without spin–orbit coupling. The plasma frequency is Drude's, unscreened. All electrons are taken to have one mean free path λ, which isn't calculated. Correlations that make electrons heavier are left out."], "structure": {"cell": {"a": 7.577, "c": 8.392}, "sites": [["Ba", "2b", 0, 0, 0.25], ["Ir", "2c", "1/3", "2/3", 0.25], ["Al", "6h", 0.5268, 0.0536, 0.25], ["Al", "12k", 0.2104, 0.4208, 0.0117]], "relaxed_in": "r²SCAN", "starting_structure": "a guess, made by putting other elements into another crystal's structure, and relaxing or resizing it with learned potentials"}, "values": {"plasma_frequency_eV": 3.51, "rms_fermi_velocity_1e5_m_per_s": 4.81, "resistivity_times_mean_free_path_1e-16_ohm_m2": 22.8, "lowest_plasma_frequency_eV": 3.49, "highest_plasma_frequency_eV": 3.55, "resistivity_times_mean_free_path_along_best_axis_1e-16_ohm_m2": 22.8, "resistivity_times_mean_free_path_along_worst_axis_1e-16_ohm_m2": 22.9}, "ground_state": {"method": "r²SCAN", "program": "dft", "energy_above_hull_meV_per_atom": 0, "magnetic_order": "none"}, "notes_on_the_results": {"notes": ["The plasma frequency is 3.49 eV in the ab plane and 3.55 along c, with a root mean square of 3.51. On their own k-mesh, these sums have 0.39 states per eV and atom at the Fermi level.", "The resistivity times λ is 22.8 × 10⁻¹⁶ Ω m² in the ab plane and 22.9 along c, with a harmonic mean of 22.8."]}, "run_times": {"this_property": ["r²SCAN single point with band energies, 12 runs (22 atoms, 135 k-points): from 9 s (bands at 60 k-points) to 63 s (bands at 912 k-points) on 16 vCPUs (AMD EPYC), summing to 6.3 min.", "BoltzTraP2, band interpolation and Boltzmann transport, 6 runs (22 atoms, 10 bands): from 4 s (28 irreducible k-points) to 31 s (1,824 irreducible k-points) on 4 vCPUs (Intel Xeon), summing to 63 s.", "Together these used 1.8 vCPU-hours."]}}